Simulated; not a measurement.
{"formula": "Y2Ni4InSn3", "space_group": "P-4m2", "property": "Bader charges", "method": {"name": "r²SCAN, with Bader's analysis of the density", "program": "our DFT code", "known_error": "In our tests on over 100 crystals, our DFT code's and VASP's mean charges of an element differed by 0.01 e in the median, and by about 0.3 e at most, in perchlorates, where our DFT code's match a calculation with all the electrons."}, "notes": ["Sites are numbered by element in the order of the structure's list, and are given only where an element's atoms differ by 0.05 e or more.", "A Bader charge is not an oxidation state: in a salt it's usually smaller, and in an alloy it also counts how the atoms share the space.", "Our own script averages the atoms' charges, and gives any maximum of the density on a bond between two like atoms of a non-metal or metalloid to those atoms.", "Electrons between the atoms, as in an electride, count as an atom's unless the density has a maximum there.", "The values leave out spin–orbit coupling."], "structure": {"cell": {"a": 4.328, "c": 10.182}, "sites": [["Y", "2g", 0, 0.5, 0.2385], ["Ni", "1a", 0, 0, 0], ["Ni", "1b", 0.5, 0.5, 0], ["Ni", "2g", 0, 0.5, 0.6339], ["In", "1c", 0.5, 0.5, 0.5], ["Sn", "1d", 0, 0, 0.5], ["Sn", "2g", 0, 0.5, 0.8739]], "relaxed_in": "r²SCAN", "starting_structure": "a guess, made by putting other elements into a known structure and scaling its cell"}, "values": {"mean_charges_e": {"Y": 1.74, "Ni": -0.68, "In": 0.02, "Sn": -0.26}, "charges_of_unlike_sites_e": {"Ni1": -0.56, "Ni2": -0.55, "Ni3": -0.8, "Sn1": -0.17, "Sn2": -0.3}, "mean_basin_volumes_Å3": {"Y": 16.7, "Ni": 16.9, "In": 20.6, "Sn": 23.0}}, "ground_state": {"method": "r²SCAN", "program": "our DFT code", "energy_above_hull_meV_per_atom": 35, "magnetic_order": "none"}, "run_times": {"this_property": ["Our DFT code, r²SCAN single point with Bader charges (10 atoms, 486 k-points): 64 s on 4 vCPUs (AMD EPYC)."]}}